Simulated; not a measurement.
{"material": "P6₃22 Ni₃N(10-11) on I4/mcm RbN₃(112)", "family": "metals on semiconductors and insulators", "design": {"substrate": "RbN3", "film": "Ni3N", "fit": 1}, "method": "One abrupt interface between two stoichiometric slabs in vacuum, at 0 K, with the film strained to the substrate. Indices are on the axes of each space group's standard setting. Each crystal was relaxed beforehand in r²SCAN+rVV10 in VASP. The learned potential PET-MAD ranked its faces and endings, and with D3 chose the arrangement, and but for magnetic metals and some other magnets set the film's thinning and inner displacements and each slab's far face, which DFT holds as they are. r²SCAN+rVV10 in our DFT code (PAW, 480 eV, dipole correction) relaxed up to 6 Å on each side of the interface, and the same atoms of each slab alone, for up to three pairs of endings. The values are those of the pair with the highest work of separation less the cost of its two cuts, which is the potential's less what the bare slabs gain in DFT. Band edges are those of the unstrained bulk crystals in HSE06, plus any spin–orbit shift from r²SCAN in VASP, lined up by the atoms' potentials in each slab's middle, and followed to the interface along any field there.", "check_against_measurements": {"summary": "The barriers were compared with published measurements on 249 pairs, whatever face was measured and with a pair's two barriers related by its measured gap, and were 0.45 eV off for electrons and 0.53 for holes (root mean square), with the largest misses on wide gaps. Their differences between two substrates under one metal beat predicting none, though for electrons only narrowly without the gaps of over 5 eV, but those between two metals on one substrate didn't: they were 0.44 eV off against 0.38, though 70% of those measured at 0.2 eV or more had the right sign. The works were compared with those of 62 pairs, mostly from liquid drops on ceramics or glass and then raised by 28% (the median by which the solid metals' calculated surface energies exceed their liquids' measured surface tensions), and were 0.76 J/m² too high on average, most of all on nitrides, SiC and diamond, and their differences were worse than predicting none (1.04 against 0.54 J/m²). The dipole is unchecked. Where two metals' barriers were calculated to differ by 0.65 eV or more, the measured difference was typically a third of that, so a ranking of metals is the calculation's, and may not hold in real contacts. The 25 electron barriers that were calculated at 0.6 eV or less, with 1.5 eV or more for holes, were 0.5 eV too low on average. About a fifth of the library was added after this comparison: most of its magnets, ordered alloys and semimetals, every crystal of over 24 atoms, and those with Pr, Nd or a noble gas. Eleven electron barriers with those metals, seven of them Cr's, were then 0.77 eV off, or 0.43 without Cr on BN, which was 2.2 eV too low. Three more were stopped unfinished.", "properties": {"electron barrier": {"bar": "missed, with an error in a change of substrate of 0.63 eV, against a bar of 0.40 and 1.31 for predicting no change", "least_change_taken_as_resolved": "0.65 eV"}, "hole barrier": {"bar": "missed, with an error in a change of substrate of 0.80 eV, against a bar of 0.40 and 1.71 for predicting no change", "least_change_taken_as_resolved": "0.8 eV"}}, "failed": {"a barrier's change between two metals on one substrate": "an error of 0.44 eV, against a bar of 0.40 and 0.38 for predicting no change", "work of separation": "an error in a change of 1.04 J/m², against a bar of 0.45 and 0.54 for predicting no change"}}, "known_limit": "Against measurements of liquid metals on crystals with a gap, this method's works of separation did worse than predicting no change. They are those of ideal, clean faces, and can be many times the measured ones, above all on diamond, SiC and nitrides.", "warnings": ["Nothing tests how far the two crystals would react in time, or whether this interface could be grown. Other faces, endings or oxygen contents can give very different values."], "substrate": {"formula": "RbN3", "space_group": "I4/mcm", "lattice_lengths_A": [6.255, 6.255, 7.357], "face": "(112)", "cells_in_the_ending": 1, "outer_planes_before_relaxing": "N, Rb₂N₄ at 0.8 Å, N at 1.5 Å, N at 2.8 Å", "on_the_relaxed_bare_face": "each element's outermost atom lies at a depth of 0.0 Å for N and 0.5 Å for Rb", "hse06_gap_eV": 5.56, "r2scan_rvv10_gap_without_spin_orbit_coupling_eV": 4.67, "spin_orbit_coupling_included": true, "bare_ionisation_energy_eV": 5.43, "bare_electron_affinity_eV": -0.13}, "film": {"formula": "Ni3N", "space_group": "P6_322", "lattice_lengths_A": [4.57, 4.57, 4.228], "face": "(10-11)", "cells_in_the_ending": 1, "outer_planes_before_relaxing": "Ni, Ni at 0.5 Å, NiN at 1.1 Å, NiN at 1.6 Å", "on_the_relaxed_bare_face": "each element's outermost atom lies at a depth of 0.0 Å for Ni and 1.0 Å for N", "note": "The lattice lengths are the unstrained crystal's, and the bare levels the strained film's.", "bare_work_function_eV": 4.46}, "fit": "4 cells of Ni₃N(10-11) on 2 of RbN₃(112), with [1-210] along [1-10], in 101.8 Å² and 240 atoms; the film is strained by −0.7% and −3.2% in the plane and +2.2% along its normal", "values": {"electron_barrier_eV": 2.86, "hole_barrier_eV": 2.7, "work_of_separation_J_per_m2": 1.05, "shortest_distance_across_A": 1.89, "interface_dipole_eV": 1.73}, "standard_errors": {}, "definitions": {"electron_barrier_eV": "The substrate's conduction edge less the Fermi level.", "hole_barrier_eV": "The Fermi level less the substrate's valence edge.", "work_of_separation_J_per_m2": "The energy to part the interface into two relaxed slabs, with the film still strained.", "shortest_distance_across_A": "The shortest distance between an atom of the substrate and one of the film.", "interface_dipole_eV": "How far joining raises the film's levels against the substrate's, from where a common vacuum level puts them."}, "search": ["the learned potential PET-MAD, with D3's dispersion, relaxed 48 placings of 3 pairs of endings, and has a work of separation of 1.05 J/m² for this one", "RbN₃ ends, before relaxing and in one cell of its face, in N, Rb₂N₄ at 0.8 Å, N at 1.5 Å, N at 2.8 Å", "Ni₃N ends, before relaxing and in one cell of its face, in Ni, Ni at 0.5 Å, NiN at 1.1 Å, NiN at 1.6 Å", "Ni₃N is chiral, and the search may have laid it in either hand"], "other_endings": ["in the same DFT with Ni₃N ending in Ni, Ni at 0.5 Å, Ni at 1.0 Å, NiN at 1.6 Å, which ranks 0.14 J/m² behind: electron barrier 2.87 eV, hole barrier 2.69 eV, dipole +1.74 eV and work of separation 1.03 J/m², with a bare work function of 4.48 eV for Ni₃N and Ni–N nearest across (its joined cell's furthest atom, of N, moved 0.71 Å)", "in the same DFT with Ni₃N ending in Ni, NiN at 0.6 Å, NiN at 1.1 Å, Ni at 1.4 Å, which ranks 0.21 J/m² behind: electron barrier 2.73 eV, hole barrier 2.83 eV, dipole +2.00 eV and work of separation 0.84 J/m², with a bare work function of 4.60 eV for Ni₃N and Ni–N nearest across (its joined cell's furthest atom, of N, moved 0.67 Å)"], "bonding": "shortest distance across 1.89 Å (Ni–N, the film's atom first); contacts within 1.17 times their covalent radii and 0.7 Å of both atoms' shortest: Ni–N 3.9 per nm² at 1.89–1.93 Å, Ni–Rb 10.8 per nm² at 3.15–3.92 Å, N–Rb 2.0 per nm² at 3.31–3.35 Å", "structure": {"cell_A": [[0.0, 8.846, 0.0], [-11.506, 0.0, 0.0], [0.0, 0.0, 44.8]], "symbols": "N Rb Rb N N N N N N Rb Rb N N N N N N Rb Rb N N N N N N Rb Rb N N N N N N Rb Rb N N N N N N Rb Rb N N N N N N Rb Rb N N N N N N Rb Rb N N N N N N Rb Rb N N N N N N Rb Rb N N N N N N Rb Rb N N N N N N Rb Rb N N N N N N Rb Rb N N N N N N Rb Rb N N N N N Ni Ni N Ni N Ni Ni Ni Ni Ni N Ni N Ni Ni Ni Ni Ni N Ni N Ni Ni Ni Ni Ni N Ni N Ni Ni Ni Ni Ni N Ni N Ni Ni Ni Ni Ni N Ni N Ni Ni Ni Ni Ni N Ni N Ni Ni Ni Ni Ni N Ni N Ni Ni Ni Ni Ni N Ni N Ni Ni Ni Ni Ni N Ni N Ni Ni Ni Ni Ni N Ni N Ni Ni Ni Ni Ni N Ni N Ni Ni Ni Ni Ni N Ni N Ni Ni Ni Ni Ni N Ni N Ni Ni Ni Ni Ni N Ni N Ni Ni Ni Ni Ni N Ni N Ni Ni Ni", "substrate_atoms": 112, "positions_from_the_learned_potential_A": [[-5.63, 6.64, 7.0], [-3.81, 8.81, 7.43], [-3.81, 4.46, 7.43], [-0.89, 6.64, 7.57], [-0.91, 2.22, 7.52], [-0.91, 1.04, 7.53], [-0.91, 3.39, 7.5], [-1.92, 6.64, 8.16], [-3.48, 2.22, 9.44], [-1.46, 4.43, 10.3], [-1.46, 8.84, 10.31], [-4.35, 2.22, 10.24], [-4.33, 6.63, 10.27], [-4.33, 5.46, 10.28], [-4.33, 7.81, 10.27], [-5.2, 2.22, 11.04], [-1.05, 6.63, 12.4], [-4.83, 8.85, 13.15], [-4.83, 4.42, 13.15], [-1.96, 6.63, 13.15], [-1.96, 2.21, 13.15], [-1.96, 1.03, 13.15], [-1.96, 3.39, 13.15], [-2.87, 6.63, 13.91], [-4.45, 2.21, 15.23], [-2.48, 4.42, 15.98], [-2.48, 0.0, 15.98], [-5.36, 2.21, 15.98], [-5.36, 6.63, 15.98], [-5.36, 5.45, 15.98], [-5.36, 7.82, 15.98], [-0.51, 2.21, 16.74], [-2.09, 6.63, 18.05], [-0.13, 0.0, 18.81], [-0.13, 4.42, 18.81], [-3.0, 6.63, 18.81], [-3.0, 2.21, 18.81], [-3.0, 1.03, 18.81], [-3.0, 3.39, 18.81], [-3.91, 6.63, 19.57], [-5.54, 2.19, 20.95], [-3.42, 4.46, 21.54], [-3.48, 0.09, 21.63], [-0.6, 2.25, 21.81], [-0.58, 6.68, 21.8], [-0.55, 5.5, 21.84], [-0.62, 7.85, 21.77], [-1.44, 2.28, 22.63], [-3.09, 6.78, 23.63], [-1.28, 0.2, 24.73], [-1.22, 4.65, 24.71], [-3.93, 6.46, 24.38], [-4.21, 2.22, 24.55], [-4.27, 1.14, 25.07], [-4.15, 3.26, 24.04], [-4.78, 6.11, 25.12], [-11.38, 6.64, 7.0], [-9.56, 8.81, 7.43], [-9.56, 4.46, 7.43], [-6.65, 6.64, 7.57], [-6.66, 2.22, 7.52], [-6.66, 1.04, 7.53], [-6.66, 3.39, 7.5], [-7.67, 6.64, 8.16], [-9.24, 2.22, 9.44], [-7.21, 4.43, 10.3], [-7.21, 8.84, 10.31], [-10.1, 2.22, 10.24], [-10.08, 6.63, 10.27], [-10.08, 5.46, 10.28], [-10.09, 7.81, 10.27], [-10.96, 2.22, 11.04], [-6.8, 6.63, 12.4], [-10.59, 8.85, 13.15], [-10.59, 4.42, 13.15], [-7.71, 6.63, 13.15], [-7.71, 2.21, 13.15], [-7.71, 1.03, 13.15], [-7.71, 3.39, 13.15], [-8.62, 6.63, 13.91], [-10.2, 2.21, 15.23], [-8.23, 4.42, 15.98], [-8.23, 0.0, 15.98], [-11.11, 2.21, 15.98], [-11.11, 6.63, 15.98], [-11.11, 5.45, 15.98], [-11.11, 7.82, 15.98], [-6.27, 2.21, 16.74], [-7.85, 6.63, 18.05], [-5.88, 0.0, 18.81], [-5.88, 4.42, 18.81], [-8.76, 6.63, 18.81], [-8.76, 2.21, 18.81], [-8.76, 1.03, 18.81], [-8.76, 3.39, 18.81], [-9.67, 6.63, 19.57], [-11.27, 2.22, 20.98], [-9.23, 4.35, 21.63], [-9.2, 8.81, 21.6], [-6.37, 2.16, 21.77], [-6.33, 6.56, 21.81], [-6.37, 5.39, 21.77], [-6.3, 7.74, 21.84], [-7.21, 2.13, 22.6], [-8.91, 6.44, 23.7], [-6.92, 8.54, 24.7], [-7.03, 4.18, 24.7], [-9.7, 6.78, 24.5], [-9.92, 2.11, 24.69], [-9.81, 1.04, 24.25], [-10.03, 3.21, 25.12], [-10.51, 7.11, 25.28], [-2.8, 0.79, 37.8], [-6.05, 8.23, 37.51], [-1.96, 2.32, 37.48], [-3.6, 3.05, 37.15], [-5.25, 2.33, 36.92], [-6.92, 1.58, 36.74], [-4.52, 0.83, 36.16], [-2.05, 1.58, 35.64], [-5.4, 7.44, 35.17], [-2.93, 3.83, 34.74], [-4.62, 0.1, 34.44], [-6.27, 0.89, 34.21], [-2.17, 2.33, 33.97], [-3.86, 1.6, 33.68], [-1.38, 0.84, 33.22], [-4.73, 8.2, 32.74], [-2.32, 3.05, 32.25], [-5.61, 1.61, 31.79], [-1.53, 0.13, 31.5], [-3.19, 0.91, 31.27], [-4.84, 0.1, 31.04], [-6.54, 8.27, 30.74], [-4.06, 3.03, 30.27], [-1.67, 3.81, 29.81], [-4.93, 0.83, 29.35], [-2.48, 1.63, 28.75], [-4.2, 2.33, 28.49], [-5.87, 7.56, 28.32], [-1.75, 0.12, 28.01], [-3.4, 8.24, 27.88], [-6.63, 0.86, 27.64], [-4.4, 1.38, 26.97], [-8.55, 7.43, 37.8], [-0.3, 6.02, 37.51], [-7.72, 0.11, 37.48], [-9.35, 0.84, 37.15], [-11.0, 0.12, 36.92], [-1.17, 8.21, 36.74], [-10.28, 7.46, 36.16], [-7.8, 8.21, 35.64], [-11.15, 5.22, 35.17], [-8.68, 1.62, 34.74], [-10.37, 6.73, 34.44], [-0.52, 7.53, 34.21], [-7.93, 0.12, 33.97], [-9.61, 8.24, 33.68], [-7.14, 7.47, 33.22], [-10.48, 5.99, 32.74], [-8.08, 0.84, 32.25], [-11.36, 8.24, 31.79], [-7.29, 6.77, 31.51], [-8.94, 7.54, 31.26], [-10.59, 6.73, 31.04], [-0.78, 6.05, 30.73], [-9.82, 0.81, 30.25], [-7.43, 1.61, 29.81], [-10.71, 7.46, 29.35], [-8.25, 8.26, 28.73], [-9.96, 0.09, 28.43], [-0.11, 5.31, 28.31], [-7.49, 6.78, 27.99], [-9.12, 6.02, 27.88], [-0.96, 7.43, 27.65], [-10.26, 7.93, 26.97], [-2.8, 5.22, 37.8], [-6.05, 3.81, 37.51], [-1.96, 6.74, 37.48], [-3.6, 7.47, 37.15], [-5.25, 6.75, 36.92], [-6.92, 6.0, 36.74], [-4.52, 5.25, 36.16], [-2.05, 6.0, 35.64], [-5.4, 3.01, 35.17], [-2.93, 8.25, 34.74], [-4.62, 4.52, 34.44], [-6.27, 5.32, 34.21], [-2.17, 6.75, 33.97], [-3.86, 6.03, 33.68], [-1.38, 5.26, 33.22], [-4.73, 3.78, 32.74], [-2.32, 7.48, 32.25], [-5.61, 6.03, 31.79], [-1.53, 4.54, 31.5], [-3.19, 5.32, 31.27], [-4.84, 4.52, 31.04], [-6.54, 3.84, 30.73], [-4.06, 7.45, 30.31], [-1.67, 8.24, 29.82], [-4.94, 5.24, 29.35], [-2.51, 6.01, 28.77], [-4.21, 6.75, 28.54], [-5.86, 3.12, 28.27], [-1.74, 4.53, 28.0], [-3.41, 3.84, 27.83], [-6.65, 5.27, 27.66], [-4.48, 5.92, 26.98], [-8.55, 3.0, 37.8], [-0.3, 1.6, 37.51], [-7.72, 4.53, 37.48], [-9.35, 5.26, 37.15], [-11.0, 4.54, 36.92], [-1.17, 3.79, 36.74], [-10.28, 3.04, 36.16], [-7.8, 3.79, 35.64], [-11.15, 0.8, 35.17], [-8.68, 6.04, 34.74], [-10.37, 2.31, 34.44], [-0.52, 3.11, 34.21], [-7.93, 4.54, 33.97], [-9.61, 3.82, 33.68], [-7.14, 3.05, 33.22], [-10.48, 1.57, 32.74], [-8.08, 5.27, 32.25], [-11.36, 3.81, 31.78], [-7.28, 2.34, 31.5], [-8.95, 3.11, 31.27], [-10.59, 2.3, 31.03], [-0.78, 1.62, 30.72], [-9.82, 5.23, 30.29], [-7.43, 6.04, 29.82], [-10.7, 3.02, 29.34], [-8.24, 3.83, 28.77], [-9.95, 4.53, 28.52], [-0.11, 0.89, 28.26], [-7.5, 2.35, 28.0], [-9.15, 1.61, 27.86], [-0.87, 3.04, 27.61], [-10.13, 3.68, 26.95]], "relaxed_positions_A": [[-5.63, 6.64, 7.0], [-3.81, 8.81, 7.43], [-3.81, 4.46, 7.43], [-0.89, 6.64, 7.57], [-0.91, 2.22, 7.52], [-0.91, 1.04, 7.53], [-0.91, 3.39, 7.5], [-1.92, 6.64, 8.16], [-3.48, 2.22, 9.44], [-1.46, 4.43, 10.3], [-1.46, 8.84, 10.31], [-4.35, 2.22, 10.24], [-4.33, 6.63, 10.27], [-4.33, 5.46, 10.28], [-4.33, 7.81, 10.27], [-5.2, 2.22, 11.04], [-1.05, 6.63, 12.4], [-4.83, 8.85, 13.15], [-4.83, 4.42, 13.15], [-1.96, 6.63, 13.15], [-1.96, 2.21, 13.15], [-1.96, 1.03, 13.15], [-1.96, 3.39, 13.15], [-2.87, 6.63, 13.91], [-4.45, 2.21, 15.23], [-2.48, 4.42, 15.98], [-2.48, 0.0, 15.98], [-5.36, 2.21, 15.98], [-5.36, 6.63, 15.98], [-5.36, 5.45, 15.98], [-5.36, 7.82, 15.98], [-0.51, 2.21, 16.74], [-2.09, 6.63, 18.05], [-0.13, 0.0, 18.81], [-0.13, 4.42, 18.81], [-3.0, 6.63, 18.81], [-3.0, 2.21, 18.81], [-3.0, 1.03, 18.81], [-3.0, 3.39, 18.81], [-3.91, 6.63, 19.57], [-5.52, 2.21, 20.86], [-3.39, 4.49, 21.52], [-3.47, 0.16, 21.67], [-0.57, 2.26, 21.74], [-0.56, 6.69, 21.73], [-0.52, 5.51, 21.76], [-0.61, 7.87, 21.7], [-1.39, 2.31, 22.58], [-3.1, 6.79, 23.52], [-1.27, 0.31, 24.79], [-1.18, 4.77, 24.75], [-3.91, 6.43, 24.3], [-4.21, 2.2, 24.45], [-4.28, 1.15, 25.03], [-4.13, 3.2, 23.88], [-4.72, 6.05, 25.07], [-11.38, 6.64, 7.0], [-9.56, 8.81, 7.43], [-9.56, 4.46, 7.43], [-6.65, 6.64, 7.57], [-6.66, 2.22, 7.52], [-6.66, 1.04, 7.53], [-6.66, 3.39, 7.5], [-7.67, 6.64, 8.16], [-9.24, 2.22, 9.44], [-7.21, 4.43, 10.3], [-7.21, 8.84, 10.31], [-10.1, 2.22, 10.24], [-10.08, 6.63, 10.27], [-10.08, 5.46, 10.28], [-10.09, 7.81, 10.27], [-10.96, 2.22, 11.04], [-6.8, 6.63, 12.4], [-10.59, 8.85, 13.15], [-10.59, 4.42, 13.15], [-7.71, 6.63, 13.15], [-7.71, 2.21, 13.15], [-7.71, 1.03, 13.15], [-7.71, 3.39, 13.15], [-8.62, 6.63, 13.91], [-10.2, 2.21, 15.23], [-8.23, 4.42, 15.98], [-8.23, 0.0, 15.98], [-11.11, 2.21, 15.98], [-11.11, 6.63, 15.98], [-11.11, 5.45, 15.98], [-11.11, 7.82, 15.98], [-6.27, 2.21, 16.74], [-7.85, 6.63, 18.05], [-5.88, 0.0, 18.81], [-5.88, 4.42, 18.81], [-8.76, 6.63, 18.81], [-8.76, 2.21, 18.81], [-8.76, 1.03, 18.81], [-8.76, 3.39, 18.81], [-9.67, 6.63, 19.57], [-11.25, 2.21, 20.9], [-9.22, 4.3, 21.69], [-9.18, 8.78, 21.61], [-6.35, 2.16, 21.69], [-6.32, 6.57, 21.73], [-6.37, 5.4, 21.7], [-6.28, 7.75, 21.76], [-7.19, 2.1, 22.52], [-8.9, 6.43, 23.67], [-6.84, 8.38, 24.73], [-6.95, 4.04, 24.75], [-9.68, 6.8, 24.46], [-9.92, 2.19, 24.61], [-9.82, 1.14, 24.13], [-10.03, 3.29, 25.07], [-10.48, 7.19, 25.24], [-2.81, 0.79, 37.81], [-6.06, 8.23, 37.52], [-1.98, 2.31, 37.48], [-3.61, 3.05, 37.15], [-5.26, 2.33, 36.92], [-6.94, 1.57, 36.74], [-4.54, 0.82, 36.16], [-2.06, 1.57, 35.65], [-5.41, 7.43, 35.17], [-2.94, 3.83, 34.74], [-4.63, 0.1, 34.44], [-6.28, 0.89, 34.22], [-2.19, 2.33, 33.97], [-3.87, 1.6, 33.69], [-1.4, 0.83, 33.22], [-4.74, 8.2, 32.74], [-2.33, 3.05, 32.25], [-5.63, 1.6, 31.78], [-1.55, 0.12, 31.51], [-3.2, 0.9, 31.26], [-4.86, 0.1, 31.04], [-6.55, 8.26, 30.74], [-4.09, 3.02, 30.27], [-1.71, 3.79, 29.8], [-4.97, 0.83, 29.35], [-2.52, 1.61, 28.73], [-4.23, 2.32, 28.47], [-5.89, 7.57, 28.33], [-1.77, 0.09, 28.05], [-3.42, 8.24, 27.88], [-6.66, 0.88, 27.59], [-4.41, 1.42, 26.94], [-8.57, 7.42, 37.81], [-0.31, 6.02, 37.52], [-7.73, 0.1, 37.48], [-9.36, 0.83, 37.15], [-11.01, 0.11, 36.92], [-1.18, 8.21, 36.74], [-10.29, 7.46, 36.16], [-7.82, 8.21, 35.65], [-11.16, 5.22, 35.17], [-8.69, 1.62, 34.74], [-10.38, 6.73, 34.44], [-0.53, 7.53, 34.22], [-7.94, 0.12, 33.97], [-9.62, 8.24, 33.69], [-7.15, 7.47, 33.22], [-10.49, 5.99, 32.74], [-8.09, 0.84, 32.25], [-11.38, 8.23, 31.78], [-7.31, 6.76, 31.51], [-8.96, 7.54, 31.25], [-10.61, 6.73, 31.03], [-0.8, 6.04, 30.73], [-9.85, 0.8, 30.26], [-7.47, 1.59, 29.81], [-10.73, 7.45, 29.34], [-8.29, 8.25, 28.71], [-9.99, 0.08, 28.43], [-0.14, 5.31, 28.33], [-7.51, 6.75, 28.07], [-9.15, 6.02, 27.88], [-0.97, 7.44, 27.62], [-10.26, 7.97, 26.94], [-2.81, 5.21, 37.81], [-6.06, 3.81, 37.52], [-1.98, 6.74, 37.48], [-3.61, 7.47, 37.15], [-5.26, 6.75, 36.92], [-6.94, 6.0, 36.74], [-4.54, 5.25, 36.16], [-2.06, 6.0, 35.65], [-5.41, 3.01, 35.17], [-2.94, 8.25, 34.74], [-4.63, 4.52, 34.44], [-6.28, 5.31, 34.22], [-2.19, 6.75, 33.97], [-3.87, 6.02, 33.69], [-1.4, 5.26, 33.22], [-4.74, 3.78, 32.74], [-2.33, 7.47, 32.25], [-5.63, 6.02, 31.78], [-1.55, 4.54, 31.5], [-3.21, 5.31, 31.26], [-4.86, 4.51, 31.04], [-6.55, 3.82, 30.73], [-4.09, 7.44, 30.3], [-1.71, 8.22, 29.82], [-4.97, 5.24, 29.34], [-2.55, 6.0, 28.74], [-4.23, 6.74, 28.52], [-5.89, 3.13, 28.29], [-1.77, 4.5, 28.03], [-3.43, 3.83, 27.82], [-6.67, 5.29, 27.62], [-4.49, 5.96, 26.94], [-8.57, 3.0, 37.81], [-0.31, 1.6, 37.52], [-7.73, 4.53, 37.48], [-9.36, 5.26, 37.15], [-11.01, 4.54, 36.92], [-1.18, 3.79, 36.74], [-10.29, 3.03, 36.16], [-7.82, 3.79, 35.65], [-11.16, 0.8, 35.17], [-8.69, 6.04, 34.74], [-10.38, 2.31, 34.44], [-0.53, 3.1, 34.22], [-7.94, 4.54, 33.97], [-9.62, 3.81, 33.69], [-7.15, 3.05, 33.22], [-10.49, 1.57, 32.74], [-8.09, 5.26, 32.25], [-11.38, 3.8, 31.78], [-7.31, 2.33, 31.5], [-8.96, 3.11, 31.26], [-10.61, 2.29, 31.03], [-0.8, 1.61, 30.72], [-9.85, 5.23, 30.28], [-7.46, 6.02, 29.83], [-10.73, 3.02, 29.33], [-8.27, 3.81, 28.75], [-9.98, 4.52, 28.49], [-0.14, 0.89, 28.27], [-7.52, 2.32, 28.05], [-9.17, 1.61, 27.86], [-0.9, 3.05, 27.57], [-10.15, 3.68, 26.92]], "largest_force_eV_per_A": 0.045}, "run_times": ["structure search with the learned potential PET-MAD and D3 (240 atoms): 602 s on 16 vCPUs (Intel Xeon).", "r²SCAN+rVV10 potentials and edges of a bulk crystal in our DFT code (8 atoms): 7 s on 16 vCPUs (AMD EPYC).", "HSE06 band edges of a bulk crystal in our DFT code (8 atoms): 7 s on 16 vCPUs (AMD EPYC).", "r²SCAN+rVV10 relaxation of a slab in our DFT code, 7 runs (112 to 240 atoms): 73 to 1,487 s each on 16 vCPUs (AMD EPYC, Intel Xeon).", "r²SCAN+rVV10 single point of a slab in our DFT code, 3 runs (240 atoms): 467 to 694 s each on 60 vCPUs (AMD EPYC, Intel Xeon).", "r²SCAN+rVV10 single point of a slab in our DFT code, 4 runs (112 to 128 atoms): 186 to 354 s each on 16 vCPUs (Intel Xeon)."]}